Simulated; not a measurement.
{"material": "P6/mmm YCo₅(10-10) on R-3 CaMgC₂O₆(10-14)", "family": "metals on semiconductors and insulators", "design": {"substrate": "CaMgC2O6", "film": "YCo5", "fit": 1}, "method": "One abrupt interface between two stoichiometric slabs in vacuum, at 0 K, with the film strained to the substrate. Indices are on the axes of each space group's standard setting. Each crystal was relaxed beforehand in r²SCAN+rVV10 in VASP. The learned potential PET-MAD ranked its faces and endings, and with D3 chose the arrangement, and but for magnetic metals and some other magnets set the film's thinning and inner displacements and each slab's far face, which DFT holds as they are. r²SCAN+rVV10 in our DFT code (PAW, 480 eV, dipole correction) relaxed up to 6 Å on each side of the interface, and the same atoms of each slab alone, for up to three pairs of endings. The values are those of the pair with the highest work of separation less the cost of its two cuts, which is the potential's less what the bare slabs gain in DFT. Band edges are those of the unstrained bulk crystals in HSE06, plus any spin–orbit shift from r²SCAN in VASP, lined up by the atoms' potentials in each slab's middle, and followed to the interface along any field there.", "check_against_measurements": {"summary": "The barriers were compared with published measurements on 249 pairs, whatever face was measured and with a pair's two barriers related by its measured gap, and were 0.45 eV off for electrons and 0.53 for holes (root mean square), with the largest misses on wide gaps. Their differences between two substrates under one metal beat predicting none, though for electrons only narrowly without the gaps of over 5 eV, but those between two metals on one substrate didn't: they were 0.44 eV off against 0.38, though 70% of those measured at 0.2 eV or more had the right sign. The works were compared with those of 62 pairs, mostly from liquid drops on ceramics or glass and then raised by 28% (the median by which the solid metals' calculated surface energies exceed their liquids' measured surface tensions), and were 0.76 J/m² too high on average, most of all on nitrides, SiC and diamond, and their differences were worse than predicting none (1.04 against 0.54 J/m²). The dipole is unchecked. Where two metals' barriers were calculated to differ by 0.65 eV or more, the measured difference was typically a third of that, so a ranking of metals is the calculation's, and may not hold in real contacts. The 25 electron barriers that were calculated at 0.6 eV or less, with 1.5 eV or more for holes, were 0.5 eV too low on average. About a fifth of the library was added after this comparison: most of its magnets, ordered alloys and semimetals, every crystal of over 24 atoms, and those with Pr, Nd or a noble gas. Eleven electron barriers with those metals, seven of them Cr's, were then 0.77 eV off, or 0.43 without Cr on BN, which was 2.2 eV too low. Three more were stopped unfinished.", "properties": {"electron barrier": {"bar": "missed, with an error in a change of substrate of 0.63 eV, against a bar of 0.40 and 1.31 for predicting no change", "least_change_taken_as_resolved": "0.65 eV"}, "hole barrier": {"bar": "missed, with an error in a change of substrate of 0.80 eV, against a bar of 0.40 and 1.71 for predicting no change", "least_change_taken_as_resolved": "0.8 eV"}}, "failed": {"a barrier's change between two metals on one substrate": "an error of 0.44 eV, against a bar of 0.40 and 0.38 for predicting no change", "work of separation": "an error in a change of 1.04 J/m², against a bar of 0.45 and 0.54 for predicting no change"}}, "known_limit": "Against measurements of liquid metals on crystals with a gap, this method's works of separation did worse than predicting no change. They are those of ideal, clean faces, and can be many times the measured ones, above all on diamond, SiC and nitrides. Our DFT code often warns that a k-mesh, which is shifted off Γ, lacks the crystal's symmetry. For 107 bulk crystals with that warning, the HSE06 gaps were within 0.1 eV of VASP's. Its effect on the slabs is untested.", "warnings": ["r²SCAN often makes a magnetic metal's moments too large, as it may YCo₅'s.", "Nothing tests how far the two crystals would react in time, or whether this interface could be grown. Other faces, endings or oxygen contents can give very different values."], "substrate": {"formula": "CaMgC2O6", "space_group": "R-3", "lattice_lengths_A": [4.799, 4.799, 15.788], "face": "(10-14)", "cells_in_the_ending": 1, "outer_planes_before_relaxing": "O₂, CaMgC₂O₂ at 0.9 Å, O₂ at 1.7 Å, O₂ at 3.0 Å", "on_the_relaxed_bare_face": "each element's outermost atom lies at a depth of 0.0 Å for O, 0.6 Å for C, 0.8 Å for Ca and 0.9 Å for Mg", "hse06_gap_eV": 7.2, "r2scan_rvv10_gap_without_spin_orbit_coupling_eV": 5.84, "spin_orbit_coupling_included": false, "bare_ionisation_energy_eV": 7.98, "bare_electron_affinity_eV": 0.78}, "film": {"formula": "YCo5", "space_group": "P6/mmm", "lattice_lengths_A": [4.921, 4.921, 3.888], "face": "(10-10)", "cells_in_the_ending": 1, "outer_planes_before_relaxing": "YCo, Co at 1.4 Å, Co₂ at 2.1 Å, Co at 2.8 Å", "on_the_relaxed_bare_face": "each element's outermost atom lies at a depth of 0.0 Å for Y and 0.2 Å for Co", "note": "The lattice lengths are the unstrained crystal's, and the bare levels the strained film's.", "bare_work_function_eV": 3.4}, "fit": "2 cells of YCo₅(10-10) on 1 of CaMgC₂O₆(10-14), with [1-210] along [1-210], in 36.7 Å² and 106 atoms; the film is strained by −1.7% and −2.5% in the plane and +2.3% along its normal", "values": {"electron_barrier_eV": 1.96, "hole_barrier_eV": 5.24, "work_of_separation_J_per_m2": 1.07, "shortest_distance_across_A": 2.33, "interface_dipole_eV": 0.65}, "standard_errors": {}, "definitions": {"electron_barrier_eV": "The substrate's conduction edge less the Fermi level.", "hole_barrier_eV": "The Fermi level less the substrate's valence edge.", "work_of_separation_J_per_m2": "The energy to part the interface into two relaxed slabs, with the film still strained.", "shortest_distance_across_A": "The shortest distance between an atom of the substrate and one of the film.", "interface_dipole_eV": "How far joining raises the film's levels against the substrate's, from where a common vacuum level puts them."}, "search": ["the learned potential PET-MAD, with D3's dispersion, relaxed 32 placings of 2 pairs of endings, and has a work of separation of 1.23 J/m² for this one", "CaMgC₂O₆ ends, before relaxing and in one cell of its face, in O₂, CaMgC₂O₂ at 0.9 Å, O₂ at 1.7 Å, O₂ at 3.0 Å", "YCo₅ ends, before relaxing and in one cell of its face, in YCo, Co at 1.4 Å, Co₂ at 2.1 Å, Co at 2.8 Å", "the potential has no spin, and was given Ni in place of Co", "in the search, magnetic YCo₅ kept its bulk's structure throughout"], "other_endings": ["in the same DFT with YCo₅ ending in Co, Co₂ at 0.7 Å, Co at 1.4 Å, YCo at 2.8 Å, which ranks 0.13 J/m² behind: electron barrier 2.85 eV, hole barrier 4.34 eV, dipole +1.23 eV and work of separation 0.91 J/m², with a bare work function of 4.87 eV for YCo₅ and Co–O nearest across (its joined cell's furthest atom, of O, moved 0.28 Å)"], "bonding": "shortest distance across 2.33 Å (Y–O, the film's atom first); contacts within 1.17 times their covalent radii and 0.7 Å of both atoms' shortest: Y–O 5.5 per nm² at 2.33–2.38 Å, Co–Ca 2.7 per nm² at 3.22 Å", "magnetism": ["bulk YCo₅ is ferromagnetic, with 0.5 µB on Y (opposed) and 1.7 to 1.8 µB on Co and 7.8 µB for each formula unit, which came lowest from 10 collinear starts in VASP's r²SCAN before it was relaxed, by 117 meV for each magnetic atom; longer and non-collinear orders weren't tried, and the real crystal's may differ", "in our DFT code's spheres, which differ from VASP's, its magnetic atoms nearest the interface have 1.8 to 1.9 µB on Co, against 1.9 µB on Co at the bare face; inside the slab they have 1.8 µB on Co", "with spins started as in the bulk, the joined cell has 49.8 µB, and its parts 49.4"], "moments_of_the_structures_atoms_bohr_magnetons": [-0.0, 0.0, 0.0, -0.0, -0.0, -0.0, -0.0, -0.0, 0.0, 0.0, 0.0, 0.0, 0.0, 0.0, -0.0, 0.0, -0.0, -0.0, 0.0, -0.0, -0.0, -0.0, 0.0, 0.0, -0.0, -0.0, -0.0, -0.0, -0.0, 0.0, 0.0, -0.0, -0.0, 0.0, 0.0, -0.0, -0.0, 0.0, -0.0, 0.0, 0.0, 0.0, 0.0, 0.0, 0.0, -0.0, 0.0, 0.0, 0.0, 0.0, 0.0, 0.0, 0.0, 0.0, 0.0, 0.0, 0.0, 0.0, 0.0, 0.0, 0.0, 0.0, 0.0, 0.01, 0.01, 0.01, 0.0, 0.0, 0.0, 0.0, 2.14, 1.95, 1.95, 1.86, -0.23, 1.89, 1.81, 1.84, 1.84, 1.83, -0.23, 1.86, 1.84, 1.82, 1.84, 1.79, -0.12, 1.82, 2.14, 1.95, 1.95, 1.86, -0.23, 1.89, 1.81, 1.84, 1.84, 1.84, -0.23, 1.85, 1.85, 1.83, 1.84, 1.79, -0.13, 1.86], "structure": {"cell_A": [[4.799, 0.0, 0.0], [0.0, 7.642, 0.0], [0.0, 0.0, 46.08]], "symbols": "O O C O Ca Mg O C O O O O C O Ca Mg O C O O O O C O Ca Mg O C O O O O C O Ca Mg O C O O O O C O Ca Mg O C O O O O C O Ca Mg O C O O O O C O Ca Mg O C O O Co Co Co Co Y Co Co Co Co Co Y Co Co Co Co Co Y Co Co Co Co Co Y Co Co Co Co Co Y Co Co Co Co Co Y Co", "substrate_atoms": 70, "positions_from_the_learned_potential_A": [[1.96, 5.86, 6.75], [3.33, 2.17, 6.89], [2.48, 6.81, 7.4], [1.22, 2.72, 7.42], [0.04, 4.79, 7.54], [0.03, 1.05, 7.66], [3.77, 6.94, 7.43], [2.5, 2.84, 7.58], [1.75, 7.63, 8.09], [2.93, 3.7, 8.45], [4.31, 1.31, 9.59], [0.77, 5.15, 9.74], [0.02, 2.21, 10.36], [3.53, 5.79, 10.36], [2.37, 0.21, 10.38], [2.41, 4.05, 10.39], [1.29, 2.31, 10.44], [0.0, 5.87, 10.48], [4.05, 2.96, 11.05], [0.52, 6.71, 11.3], [1.89, 4.35, 12.38], [3.17, 0.5, 12.63], [2.4, 5.22, 13.19], [1.12, 1.14, 13.24], [4.8, 3.23, 13.27], [4.8, 7.05, 13.27], [3.68, 5.32, 13.3], [2.4, 1.24, 13.36], [1.63, 5.96, 13.91], [2.91, 2.11, 14.16], [4.29, 7.36, 15.25], [0.77, 3.51, 15.5], [4.8, 0.59, 16.05], [3.52, 4.15, 16.1], [2.4, 6.24, 16.13], [2.4, 2.42, 16.13], [1.28, 0.69, 16.16], [4.8, 4.25, 16.22], [4.03, 1.33, 16.77], [0.51, 5.12, 17.02], [1.89, 2.74, 18.11], [3.17, 6.53, 18.36], [2.4, 3.61, 18.91], [1.12, 7.17, 18.97], [4.8, 1.61, 19.0], [4.8, 5.44, 19.0], [3.68, 3.7, 19.03], [2.4, 7.27, 19.08], [1.63, 4.34, 19.64], [2.91, 0.49, 19.88], [4.32, 5.77, 21.02], [0.77, 1.9, 21.24], [0.02, 6.62, 21.84], [3.54, 2.54, 21.87], [2.41, 4.62, 21.78], [2.42, 0.8, 21.84], [1.29, 6.71, 21.99], [0.01, 2.63, 21.96], [4.04, 7.35, 22.57], [0.53, 3.51, 22.75], [1.88, 1.2, 23.85], [3.1, 4.84, 24.12], [2.4, 2.02, 24.67], [1.06, 5.51, 24.73], [0.04, 0.02, 24.77], [4.8, 3.79, 24.68], [3.67, 2.09, 24.84], [2.33, 5.64, 24.75], [1.64, 2.74, 25.44], [2.82, 6.63, 25.42], [2.4, 6.61, 39.33], [3.6, 0.88, 38.6], [1.2, 0.88, 38.6], [0.0, 6.61, 37.87], [2.4, 6.61, 36.42], [0.0, 0.88, 36.42], [0.0, 6.61, 34.97], [1.2, 0.88, 34.24], [3.6, 0.88, 34.24], [2.4, 6.61, 33.51], [0.0, 6.61, 32.06], [2.4, 0.88, 32.06], [2.4, 6.61, 30.61], [3.6, 0.88, 29.88], [1.2, 0.88, 29.88], [0.0, 6.61, 29.15], [2.4, 6.61, 27.7], [0.0, 0.88, 27.7], [2.4, 2.79, 39.33], [3.6, 4.7, 38.6], [1.2, 4.7, 38.6], [0.0, 2.79, 37.87], [2.4, 2.79, 36.42], [0.0, 4.7, 36.42], [0.0, 2.79, 34.97], [1.2, 4.7, 34.24], [3.6, 4.7, 34.24], [2.4, 2.79, 33.51], [0.0, 2.79, 32.06], [2.4, 4.7, 32.06], [2.4, 2.79, 30.61], [3.6, 4.7, 29.88], [1.2, 4.7, 29.88], [0.0, 2.79, 29.15], [2.4, 2.79, 27.7], [0.0, 4.7, 27.7]], "relaxed_positions_A": [[1.96, 5.86, 6.75], [3.33, 2.17, 6.89], [2.48, 6.81, 7.4], [1.22, 2.72, 7.42], [0.04, 4.79, 7.54], [0.03, 1.05, 7.66], [3.77, 6.94, 7.43], [2.5, 2.84, 7.58], [1.75, 7.63, 8.09], [2.93, 3.7, 8.45], [4.31, 1.31, 9.59], [0.77, 5.15, 9.74], [0.02, 2.21, 10.36], [3.53, 5.79, 10.36], [2.37, 0.21, 10.38], [2.41, 4.05, 10.39], [1.29, 2.31, 10.44], [0.0, 5.87, 10.48], [4.05, 2.96, 11.05], [0.52, 6.71, 11.3], [1.89, 4.35, 12.38], [3.17, 0.5, 12.63], [2.4, 5.22, 13.19], [1.12, 1.14, 13.24], [4.8, 3.23, 13.27], [4.8, 7.05, 13.27], [3.68, 5.32, 13.3], [2.4, 1.24, 13.36], [1.63, 5.96, 13.91], [2.91, 2.11, 14.16], [4.29, 7.36, 15.25], [0.77, 3.51, 15.5], [4.8, 0.59, 16.05], [3.52, 4.15, 16.1], [2.4, 6.24, 16.13], [2.4, 2.42, 16.13], [1.28, 0.69, 16.16], [4.8, 4.25, 16.22], [4.03, 1.33, 16.77], [0.51, 5.12, 17.02], [1.89, 2.74, 18.11], [3.17, 6.53, 18.36], [2.4, 3.61, 18.91], [1.12, 7.17, 18.97], [4.8, 1.61, 19.0], [4.8, 5.44, 19.0], [3.68, 3.7, 19.03], [2.4, 7.27, 19.08], [1.63, 4.34, 19.64], [2.91, 0.49, 19.88], [4.28, 5.76, 21.0], [0.78, 1.9, 21.2], [0.01, 6.62, 21.8], [3.53, 2.53, 21.81], [2.4, 4.61, 21.83], [2.42, 0.79, 21.85], [1.29, 6.7, 21.88], [0.0, 2.63, 21.93], [4.07, 7.35, 22.55], [0.51, 3.5, 22.73], [1.86, 1.18, 23.78], [3.12, 4.87, 24.08], [2.39, 2.01, 24.59], [1.06, 5.54, 24.57], [0.04, 0.03, 24.81], [4.78, 3.82, 24.7], [3.66, 2.09, 24.74], [2.33, 5.66, 24.68], [1.62, 2.74, 25.34], [2.78, 6.64, 25.39], [2.39, 6.6, 39.4], [3.59, 0.87, 38.67], [1.19, 0.87, 38.67], [-0.01, 6.6, 37.95], [2.39, 6.6, 36.49], [-0.01, 0.87, 36.49], [-0.01, 6.6, 35.04], [1.19, 0.87, 34.31], [3.59, 0.87, 34.31], [2.39, 6.6, 33.59], [0.0, 6.61, 32.12], [2.4, 0.88, 32.12], [2.41, 6.61, 30.68], [3.6, 0.87, 29.95], [1.22, 0.88, 29.96], [0.0, 6.6, 29.17], [2.44, 6.61, 27.69], [0.05, 0.85, 27.93], [2.39, 2.78, 39.4], [3.59, 4.69, 38.67], [1.19, 4.69, 38.67], [-0.01, 2.78, 37.95], [2.39, 2.78, 36.49], [-0.01, 4.69, 36.49], [-0.01, 2.78, 35.04], [1.19, 4.69, 34.31], [3.59, 4.69, 34.31], [2.39, 2.78, 33.59], [0.0, 2.79, 32.11], [2.4, 4.69, 32.12], [2.43, 2.79, 30.63], [3.59, 4.7, 29.95], [1.22, 4.69, 29.94], [-0.03, 2.8, 29.14], [2.37, 2.78, 27.6], [0.01, 4.7, 27.9]], "largest_force_eV_per_A": 0.078}, "run_times": ["structure search with the learned potential PET-MAD and D3 (106 atoms): 369 s on 16 vCPUs (AMD EPYC).", "r²SCAN+rVV10 potentials and edges of a bulk crystal in our DFT code (10 atoms): 6 s on 16 vCPUs (AMD EPYC).", "HSE06 band edges of a bulk crystal in our DFT code (10 atoms): 7 s on 16 vCPUs (Intel Xeon).", "r²SCAN+rVV10 relaxation of a slab in our DFT code, 6 runs (36 to 106 atoms): 58 to 2,700 s each on 16 vCPUs (AMD EPYC, Intel Xeon).", "r²SCAN+rVV10 single point of a slab in our DFT code, 2 runs (106 atoms): 192 to 508 s each on 60 vCPUs (AMD EPYC, Intel Xeon).", "r²SCAN+rVV10 single point of a slab in our DFT code, 3 runs (36 to 70 atoms): 54 to 191 s each on 16 vCPUs (AMD EPYC, Intel Xeon)."]}